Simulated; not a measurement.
{"film": "amorphous In–Ga–Zn oxide (In:Ga:Zn = 2:3:1)", "defect": "one added O", "series": "Added O atoms in amorphous In–Ga–Zn oxide (In:Ga:Zn = 2:3:1), from site to site", "method": "Plane-wave PAW DFT in our DFT code, at the one k-point (¼, ¼, ¼) and at the film's own fixed lattice. r²SCAN found the structures, with the middle of a smooth cutoff at 330 eV in the searches and then at 540 eV. HSE06, DD-PBE0 and HISS are single points at those structures, at 510 eV. DD-PBE0 has 1/ε∞ = 0.282 of exact exchange, by the film's calculated ε∞, and HISS is a double range-separated hybrid. An even number of electrons was relaxed without spin, and then tested for a lower magnetic state in r²SCAN, but in the hybrids only at a peroxide's saddles with a narrow gap. \"HSE06, relaxed\" is no single point, but has each structure converged again in HSE06. At each charge DFT relaxed starting structures about the site. Where a first round of those gave a form of the wanted sort, with an even number of electrons, a learned potential proposed more. The lowest form of that sort was taken, which needn't be the lowest in the cell. Where hops were searched, it then settled, step by step, into any lower minimum that it reaches with its charge kept, either over less than 0.2 eV or, if that minimum is no hop away, by a way no higher than its lowest hop. The film wasn't annealed about it. At −2 the added O is an oxide ion like the rest, and is taken to be the one that is left over when all O are matched to the perfect film's sites by the least movement. At 0 two O are bonded, as a peroxide. The first starts lay within about 3.5 Å of the chosen O, and were followed wherever they relaxed to. The charge −1, which has one hole within 4.2 Å of the added O, was searched from their forms. A single hole counts as trapped if two atoms have at least 0.45 of its spin in r²SCAN, by Hirshfeld's moments. r²SCAN tends to spread a hole, and to distort the film too little about it. It may find none where a hybrid would, and the hybrids' single points may bind one too weakly. That, or a missed form, would make the correlation energy U too low. So a hole was also relaxed in HSE06 directly, with the metals pushed back from one O near the defect, and the spin set there. It began from r²SCAN's lowest minimum, or from the form with no hole, and r²SCAN's starts may include its result. In \"HSE06, relaxed\", levels and comparisons between sites take the lower of the two forms, unless that hole went over 4.2 Å away. Where it's over 0.1 eV the lower, those comparisons leave out the other methods' values that involve this charge, as a film's means always do. They leave out those values in every method where HSE06's hole didn't stay at the defect, and r²SCAN's lies over 0.2 eV above one that spread or went elsewhere. A hop moves the defect by over 1.5 Å, or changes which anions are bonded to each other. It keeps its charge all the way, and in r²SCAN has a barrier back of at least 0.15 eV. Ways on which the charge leaves for a band weren't aimed at, and don't count. An oxide ion often moves by pushing on the next, so any O within 3 Å of it may make that move. But where the spare's own place moves no more than 1.5 Å, it's called a rearrangement, and isn't ranked among the ion's hops. A peroxide's paths were searched without spin, so a lower one on which its two holes part would be missed. A hop's barrier is r²SCAN's highest saddle over the start, with no zero-point energy or correction for images. Where it has several, those within 0.1 eV of that one were tested too, and some lower ones, as where its prefactor is large. So was every saddle at which a peroxide's bond is over 1.6 Å long, or shared with a third O, as the hybrids raise those. Its rate adds the waiting time over any of them that lengthens the wait by a quarter or more in some method. An untested one may still be the slowest. A rate is along that one way, and counts no time in any minimum but the start. A hop's end may fall further. A single hop may be undone, so these aren't the activation energies of diffusion. Climbing-image nudged elastic bands (NEBs) ran towards the likeliest neighbouring minima. A saddle was sought at each hump, and any that converged was relaxed down both sides, until saddles, or NEBs with no hump, joined the two ends, or a few rounds had run. The lowest hops found are given, with each sort of end in turn. Rates are from harmonic transition-state theory with quantum modes and no thermal expansion, times Skodje and Truhlar's tunnelling factor for a parabolic barrier. A prefactor is one saddle's rate divided by exp(−barrier/kT), so it includes the zero-point energy, which the barrier leaves out. Every method's rate has r²SCAN's prefactor, in which any other mode within 15 cm⁻¹ of zero counts as 15. The modes are the whole cell's, at the lower cutoff. Structures and charges are r²SCAN's. A way that was still unjoined after a few rounds of NEBs was dropped, unless those put it under every joined hop, in which case more were run. In, Ga and Zn count as bonded to O, F or N within 2.65, 2.35 and 2.5 Å, and to Cl within 0.35 more. Two anions are bonded within 2.1 Å, or 2.3 with Cl. A metal's count of O leaves out an added O₂. Its bond to O is broken or made if it passes that length by 0.15 Å on both sides.", "film's_making": "The film is modelled by 8 cubic, periodic and stoichiometric cells of 174 atoms, with no surface and no hydrogen of their own. A learned potential cooled each from a melt, at 10 K/ps from 1,900 to 700 K, at no pressure. r²SCAN relaxed the cells to zero pressure, though a cube keeps a shear stress of about 1 GPa, and aged them: it put a vacancy (neutral, and +2) or a proton at each O, or a hydride beside each metal atom, relaxed, undid that and relaxed again, and kept any form that was over 0.04 eV lower with no O–O or metal–metal bond. A wider search can still find lower ones. A sputtered or ALD film isn't made so, and its structure may differ.", "known_errors": "At 14 sites of seven such defects in two compositions, r²SCAN's search was repeated with about twice the starts and paths. Two, of F and Cl in an O's place, found lower starts and hadn't ended. Of the others' 14 lowest barriers, eight stayed within 0.05 eV, and six fell, by 3 to 23%, so a lower hop is often missed. Converged again in cells four times as large, in r²SCAN at the lower cutoff, 13 barriers moved by 0.06 eV (root mean square; 4% of their mean), and one of them by about 20%. Another, which moves 26 atoms, didn't converge there. At the same structures, 94 r²SCAN barriers, none of them O₂'s, differed in VASP by 0.05 eV (root mean square; 4% of their mean), and the oxide ion's by 9%. Against the RPA at the same structures, 131 barriers of F, Cl, N₂ and the oxide ion differed by 8% in r²SCAN, 4% in HSE06, 5% in DD-PBE0 and 14% in HISS (root mean squares, over their mean of 1.3 eV). But 31 of a peroxide were on average 5% under the RPA's in r²SCAN, and 28% over it in HSE06, 33% in DD-PBE0 and 55% in HISS. These defects' prefactors weren't tested, and nor was the harmonic approximation.", "lab_check": "We know of no measured barrier or rate that is surely this defect's, so these values are unchecked.", "cell": {"atoms": "In24 Ga36 Zn12 O102", "side_Å": 12.95, "film's_density_g/cm³": 5.81}, "site": "cell 3, site 137, an O that was chosen at random, apart from its cell's others", "charges": [{"charge": "−2", "start": {"it_is": "an oxide ion", "its_anions": [{"atom": "O", "its_metals_(and_how_many_O_each_has)": "Ga at 1.91 Å (5 O), Ga at 2.12 Å (5 O), In at 2.14 Å (5 O), Zn at 2.22 Å (4 O)", "Bader_charge_e": -1.3}]}, "other_charges'_lowest_forms,_with_electrons_at_the_conduction_edge": {"0": {"away_Å": 5.3, "over_this_start,_with_that_move_but_no_barrier_eV": {"r²SCAN": 1.89, "HSE06": 2.32, "DD-PBE0": 3.22, "HISS": 3.4, "HSE06, relaxed": 2.37}}, "−1": {"away_Å": 0.5, "over_this_start,_with_that_move_but_no_barrier_eV": {"r²SCAN": 0.87, "HSE06": 1.21, "DD-PBE0": 1.66, "HISS": 1.75, "HSE06, relaxed": 1.26}}}, "search": "22 relaxations at neighbouring places, 16 NEBs and 20 saddles, some of which may be the same", "hops": [{"hop": "the spare oxide ion moves on", "the_spare's_place_moves,_whichever_O_takes_it,_by_Å": 3.78, "saddles_on_the_way": 4, "film's_change": {"furthest_move": "O by 2.09 Å", "move_over_0.5_Å": "5 O, 1 Ga and 2 Zn", "bonds_broken": "2 Ga–O and 2 Zn–O", "bonds_made": "1 In–O, 3 Ga–O and 3 Zn–O"}, "saddle": {"its_unstable_mode_moves_most": "O", "moving_O's_metals": "Ga at 1.92 Å (5 O), Zn at 2.04 Å (5 O), In at 2.06 Å (5 O)", "atoms_within_3.5_Å_of_the_moving_O_xyz": "O 0.00 0.00 0.00; Ga -0.80 -0.38 -1.70; Zn 0.71 1.86 0.46; In 0.18 -1.02 1.79; Ga 2.12 -0.54 -0.88; O 0.01 1.15 2.32; O 2.23 -0.88 1.06; O 1.83 1.33 -1.34; O -1.25 1.45 -1.84; O 0.94 -1.02 -2.28; O -2.01 -1.53 -0.87; Zn -1.84 1.39 1.67; O -1.69 -1.70 2.51", "imaginary_wavenumber_cm⁻¹": 109}, "end": {"it_is": "an oxide ion", "its_anions": [{"atom": "O", "its_metals_(and_how_many_O_each_has)": "Ga at 1.88 Å (4 O), Zn at 2.14 Å (5 O), Zn at 2.16 Å (5 O), In at 2.18 Å (5 O)", "Bader_charge_e": -1.31}]}, "end_over_the_start_eV": {"r²SCAN": 0.04, "HSE06": 0.06, "DD-PBE0": 0.09, "HISS": 0.24, "HSE06, relaxed": 0.06}, "barrier_eV": {"r²SCAN": 0.37, "HSE06": 0.4, "DD-PBE0": 0.43, "HISS": 0.62, "HSE06, relaxed": 0.39}, "barrier's_range_across_methods": {"eV": 0.25, "percent_of_their_mean": 58}, "zero-point_change_eV": -0.07, "other_saddles_that_slow_it": [{"over_r²SCAN's_highest_eV": {"r²SCAN": -0.02, "HSE06": -0.01, "DD-PBE0": -0.01, "HISS": 0.0}, "imaginary_wavenumber_cm⁻¹": 56, "zero-point_change_eV": -0.07, "prefactor_THz": {"100 °C": 23.0, "250 °C": 17.0, "400 °C": 14.0}}], "rates": {"100 °C": {"prefactor_THz": 25.0, "log10_of_the_rate_per_second": {"r²SCAN": 8.3, "HSE06": 7.8, "DD-PBE0": 7.4, "HISS": 4.7, "HSE06, relaxed": 7.9}, "range_in_decades": 3.6}, "250 °C": {"prefactor_THz": 18.0, "log10_of_the_rate_per_second": {"r²SCAN": 9.5, "HSE06": 9.2, "DD-PBE0": 8.8, "HISS": 7.0, "HSE06, relaxed": 9.2}, "range_in_decades": 2.5}, "400 °C": {"prefactor_THz": 15.0, "log10_of_the_rate_per_second": {"r²SCAN": 10.2, "HSE06": 9.9, "DD-PBE0": 9.7, "HISS": 8.2, "HSE06, relaxed": 10.0}, "range_in_decades": 2.0}}, "notes": ["Its rates count the other saddle given too, while the barrier and the prefactor beside them are those of r²SCAN's highest alone. A height over it is from single points at both saddles, as the search left them, with spin tested only at a narrow gap. Relaxed HSE06 takes HSE06's."]}, {"hop": "the spare oxide ion moves on", "the_spare's_place_moves,_whichever_O_takes_it,_by_Å": 3.59, "saddles_on_the_way": 1, "film's_change": {"furthest_move": "O by 1.62 Å", "move_over_0.5_Å": "2 O, 2 Zn and 1 Ga", "bonds_broken": "2 Ga–O and 3 Zn–O", "bonds_made": "1 Ga–O and 1 Zn–O"}, "saddle": {"its_unstable_mode_moves_most": "Zn", "moving_O's_metals": "Zn at 2.00 Å (5 O), In at 2.08 Å (5 O), In at 2.15 Å (5 O)", "atoms_within_3.5_Å_of_the_moving_O_xyz": "O 0.00 0.00 0.00; Zn 0.79 1.24 -1.36; In -1.81 -0.02 -1.03; In 1.52 -1.37 -0.66; O -0.47 0.35 -2.60; O 2.58 0.55 -0.82; O 0.18 0.82 2.68; O -1.63 -2.17 -0.81; O 2.07 -1.42 1.38; Ga -0.96 -0.60 2.72; O 0.84 2.83 0.31; O -2.52 -0.66 1.79; Zn 2.09 0.16 2.50; Ga 0.08 2.56 2.06; O -2.17 2.12 -1.31", "imaginary_wavenumber_cm⁻¹": 50}, "end": {"it_is": "an oxide ion", "its_anions": [{"atom": "O", "its_metals_(and_how_many_O_each_has)": "Ga at 1.88 Å (4 O), Zn at 2.01 Å (4 O), In at 2.21 Å (5 O), In at 2.29 Å (5 O)", "Bader_charge_e": -1.31}]}, "end_over_the_start_eV": {"r²SCAN": 0.45, "HSE06": 0.54, "DD-PBE0": 0.56, "HISS": 0.64, "HSE06, relaxed": 0.53}, "barrier_eV": {"r²SCAN": 0.8, "HSE06": 0.87, "DD-PBE0": 0.9, "HISS": 0.99, "HSE06, relaxed": 0.87}, "barrier's_range_across_methods": {"eV": 0.19, "percent_of_their_mean": 21}, "zero-point_change_eV": -0.03, "rates": {"100 °C": {"prefactor_THz": 23.0, "log10_of_the_rate_per_second": {"r²SCAN": 2.5, "HSE06": 1.6, "DD-PBE0": 1.3, "HISS": 0.0, "HSE06, relaxed": 1.6}, "range_in_decades": 2.6}, "250 °C": {"prefactor_THz": 20.0, "log10_of_the_rate_per_second": {"r²SCAN": 5.6, "HSE06": 4.9, "DD-PBE0": 4.7, "HISS": 3.8, "HSE06, relaxed": 4.9}, "range_in_decades": 1.8}, "400 °C": {"prefactor_THz": 19.0, "log10_of_the_rate_per_second": {"r²SCAN": 7.3, "HSE06": 6.7, "DD-PBE0": 6.6, "HISS": 5.9, "HSE06, relaxed": 6.7}, "range_in_decades": 1.4}}}], "barriers_of_the_other_hops_that_were_found,_in_r²SCAN_at_the_lower_cutoff_eV": [0.88, 1.28, 2.12], "notes": ["r²SCAN's search also met a minimum 0.21 eV under the start, with the defect 5.2 Å away and 9 of the atoms moved by over 0.5 Å."]}, {"charge": "0", "start": {"it_is": "a peroxide ion", "bonds": ["O–O at 1.465 Å"], "its_anions": [{"atom": "O", "its_metals_(and_how_many_O_each_has)": "In at 2.12 Å (6 O), In at 2.19 Å (6 O)", "Bader_charge_e": -0.7}, {"atom": "O", "its_metals_(and_how_many_O_each_has)": "Ga at 2.00 Å (5 O), Ga at 2.03 Å (5 O)", "Bader_charge_e": -0.7}]}, "other_charges'_lowest_forms,_with_electrons_at_the_conduction_edge": {"−1": {"away_Å": 5.6, "over_this_start,_with_that_move_but_no_barrier_eV": {"r²SCAN": -1.03, "HSE06": -1.11, "DD-PBE0": -1.56, "HISS": -1.65, "HSE06, relaxed": -1.12}}, "−2": {"away_Å": 5.3, "over_this_start,_with_that_move_but_no_barrier_eV": {"r²SCAN": -1.89, "HSE06": -2.32, "DD-PBE0": -3.22, "HISS": -3.4, "HSE06, relaxed": -2.37}}}, "search": "36 relaxations at neighbouring places, 17 NEBs and 21 saddles, some of which may be the same", "hops": [{"hop": "the O–O bond passes to another pair of O", "saddles_on_the_way": 1, "film's_change": {"furthest_move": "O by 2.07 Å", "move_over_0.5_Å": "3 O", "bonds_broken": "2 Ga–O", "bonds_made": "2 In–O and 2 Ga–O"}, "saddle": {"its_unstable_mode_moves_most": "O", "bonds": ["O–O at 1.824 Å", "O–O at 1.941 Å"], "its_anions": [{"atom": "O", "its_metals_(and_how_many_O_each_has)": "Ga at 1.92 Å (5 O), Ga at 2.01 Å (5 O), In at 2.23 Å (6 O)", "Bader_charge_e": -1.02}, {"atom": "O", "its_metals_(and_how_many_O_each_has)": "Ga at 1.95 Å (5 O), In at 2.05 Å (6 O), In at 2.15 Å (6 O)", "Bader_charge_e": -1.09}, {"atom": "O", "its_metals_(and_how_many_O_each_has)": "Ga at 1.87 Å (5 O)", "Bader_charge_e": -0.61}], "moving_O's_metals": "Ga at 1.87 Å (5 O)", "atoms_within_3.5_Å_of_the_moving_O_xyz": "O 0.00 0.00 0.00; O 1.10 -1.40 0.39; Ga -0.89 -1.60 0.38; O -1.23 1.43 -0.47; Ga -0.25 2.24 1.02; O 1.54 1.87 1.00; O 0.65 -1.19 -2.39; In 2.06 0.00 1.84; O -1.97 -1.79 -1.10; O -1.58 -1.38 2.09; Ga 1.85 -2.12 -1.22; O -1.87 1.55 1.98; Ga 0.91 0.39 -3.19; O 0.29 0.29 3.35; O 1.55 1.97 -2.30; In -0.71 2.65 -2.02", "imaginary_wavenumber_cm⁻¹": 320}, "end": {"it_is": "a peroxide ion", "bonds": ["O–O at 1.459 Å"], "its_anions": [{"atom": "O", "its_metals_(and_how_many_O_each_has)": "Ga at 1.89 Å (5 O), Ga at 2.07 Å (5 O)", "Bader_charge_e": -0.74}, {"atom": "O", "its_metals_(and_how_many_O_each_has)": "Ga at 1.85 Å (4 O), In at 2.22 Å (6 O)", "Bader_charge_e": -0.69}]}, "end_over_the_start_eV": {"r²SCAN": 0.7, "HSE06": 0.65, "DD-PBE0": 0.64, "HISS": 0.62, "HSE06, relaxed": 0.65}, "barrier_eV": {"r²SCAN": 1.27, "HSE06": 1.5, "DD-PBE0": 1.54, "HISS": 1.68, "HSE06, relaxed": 1.49}, "barrier's_range_across_methods": {"eV": 0.4, "percent_of_their_mean": 27}, "zero-point_change_eV": -0.01, "rates": {"100 °C": {"prefactor_THz": 16.0, "log10_of_the_rate_per_second": {"r²SCAN": -4.0, "HSE06": -7.0, "DD-PBE0": -7.6, "HISS": -9.5, "HSE06, relaxed": -6.9}, "range_in_decades": 5.5}, "250 °C": {"prefactor_THz": 16.0, "log10_of_the_rate_per_second": {"r²SCAN": 0.9, "HSE06": -1.2, "DD-PBE0": -1.6, "HISS": -3.0, "HSE06, relaxed": -1.1}, "range_in_decades": 3.9}, "400 °C": {"prefactor_THz": 16.0, "log10_of_the_rate_per_second": {"r²SCAN": 3.7, "HSE06": 2.0, "DD-PBE0": 1.7, "HISS": 0.6, "HSE06, relaxed": 2.1}, "range_in_decades": 3.0}}}], "barriers_of_the_other_hops_that_were_found,_in_r²SCAN_at_the_lower_cutoff_eV": [1.43, 1.57, 1.67, 1.67, 2.0], "notes": ["In r²SCAN, HSE06, DD-PBE0, HISS and relaxed HSE06, another charge's lowest form lies under the top of every hop that was found, so it may sooner change its charge in a film that has free electrons. Doing so in place may take more."]}], "note_on_the_runs": "A run of rough relaxations has up to four, with the time of all and the steps of the longest.", "run_times": ["rough r²SCAN relaxations of a search, in our DFT code, 15 runs (175 atoms): 314 to 2,135 s each on 4 vCPUs (AMD EPYC, AMD EPYC 9755, Intel Xeon).", "rough r²SCAN bands, with their saddles and descents, in our DFT code, 33 runs (175 atoms): 470 to 7,979 s each on 4 vCPUs (AMD EPYC, AMD EPYC 9755, Intel Xeon).", "r²SCAN saddle search and single point, in our DFT code, 3 runs (175 atoms): 287 to 446 s each on 8 vCPUs (AMD EPYC, Intel Xeon).", "single points in HSE06, DD-PBE0, HISS, with the search for lower states, in our DFT code, 3 runs (175 atoms): 912 to 2,071 s each on 16 vCPUs (AMD EPYC, Intel Xeon, Intel Xeon 6975P-C).", "HSE06 saddle search and single point, in our DFT code, 3 runs (175 atoms): 30 to 57 s each on one H100.", "r²SCAN relaxation and single point, in our DFT code, 3 runs (175 atoms): 211 to 360 s each on 8 vCPUs (AMD EPYC, Intel Xeon).", "HSE06 relaxation and single point, in our DFT code, 3 runs (175 atoms): 22 to 25 s each on one H100.", "the whole cell's rough r²SCAN force constants, by finite differences, in our DFT code, 6 runs (175 atoms): 179 to 197 s each on one H100.", "single points in HSE06, DD-PBE0, HISS, with the search for lower states, in our DFT code, 3 runs (175 atoms): 40 s each on one H100.", "single points in r²SCAN, HSE06, DD-PBE0, HISS, with the search for lower states, in our DFT code, 2 runs (175 atoms): 47 to 56 s each on one H100."]}